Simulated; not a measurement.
{"material": "R-3 CaPdF₆(01-12) on Pca2₁ ZrO₂(210)", "family": "junctions of semiconductors and insulators", "design": {"substrate": "ZrO2 Pca2_1", "film": "CaPdF6", "fit": 1}, "method": "One abrupt interface between two stoichiometric slabs in vacuum, at 0 K, with the film strained to the substrate. Indices are on the axes of each space group's standard setting. Each crystal was relaxed beforehand in r²SCAN+rVV10 in VASP. The learned potential PET-MAD ranked its faces and endings, and with D3 chose the arrangement, and but for magnetic metals and some other magnets set the film's thinning and inner displacements and each slab's far face, which DFT holds as they are. r²SCAN+rVV10 in our DFT code (PAW, 480 eV, dipole correction) relaxed up to 6 Å on each side of the interface, and the same atoms of each slab alone, for up to three pairs of endings. The values are those of the pair with the highest work of separation less the cost of its two cuts, which is the potential's less what the bare slabs gain in DFT. Band edges are those of the unstrained bulk crystals in HSE06, plus any spin–orbit shift from r²SCAN in VASP, lined up by the atoms' potentials in each slab's middle, and followed to the interface along any field there.", "check_against_measurements": {"summary": "The valence offsets were compared with published measurements on 103 pairs, whatever face was measured, and the conduction offsets on 40, many of them derived from measured gaps. They were 0.91 and 0.93 eV off (root mean square). Half of the valence offsets were within 0.38 eV, but 19 missed by over 1 eV, and the worst by 3.9 eV. Sorted afterwards, those with a face that is said to be made neutral by a partly filled plane, or with a warning of a field, did no better than predicting no change, and those with a gap of over 6 eV were about 1.2 eV off. The work and the dipole are unchecked. About a fifth of the library was added after this comparison: most of its magnets, ordered alloys and semimetals, every crystal of over 24 atoms, and those with Pr, Nd or a noble gas.", "properties": {"valence offset": {"bar": "missed, with a mean error in a change of 0.92 eV, against a bar of 0.35 and 1.76 for predicting no change", "least_change_taken_as_resolved": "0.95 eV"}, "conduction offset": {"bar": "missed, with a mean error in a change of 0.70 eV, against a bar of 0.35 and 1.42 for predicting no change", "least_change_taken_as_resolved": "0.95 eV"}}}, "known_limit": "Our DFT code often warns that a k-mesh, which is shifted off Γ, lacks the crystal's symmetry. For 107 bulk crystals with that warning, the HSE06 gaps were within 0.1 eV of VASP's. Its effect on the slabs is untested.", "warnings": ["Nothing tests how far the two crystals would react in time, or whether this interface could be grown. Other faces, endings or oxygen contents can give very different values."], "substrate": {"formula": "ZrO2", "space_group": "Pca2_1", "lattice_lengths_A": [5.272, 5.064, 5.085], "face": "(210)", "cells_in_the_ending": 1, "outer_planes_before_relaxing": "ZrO, ZrO at 0.3 Å, O₃ at 0.7 Å, O₂ at 1.1 Å", "on_the_relaxed_bare_face": "each element's outermost atom lies at a depth of 0.0 Å for O and 0.7 Å for Zr", "hse06_gap_eV": 5.5, "r2scan_rvv10_gap_without_spin_orbit_coupling_eV": 4.39, "spin_orbit_coupling_included": true, "bare_ionisation_energy_eV": 7.57, "bare_electron_affinity_eV": 2.07}, "film": {"formula": "CaPdF6", "space_group": "R-3", "lattice_lengths_A": [5.058, 5.058, 14.7], "face": "(01-12)", "cells_in_the_ending": 1, "outer_planes_before_relaxing": "F, F₂ at 1.0 Å, CaPd at 1.7 Å, F₂ at 2.3 Å", "on_the_relaxed_bare_face": "each element's outermost atom lies at a depth of 0.0 Å for F, 1.6 Å for Pd and 1.7 Å for Ca", "note": "The lattice lengths are the unstrained crystal's, and the bare levels the strained film's.", "hse06_gap_eV": 4.43, "r2scan_rvv10_gap_without_spin_orbit_coupling_eV": 2.65, "spin_orbit_coupling_included": true, "bare_ionisation_energy_eV": 10.46, "bare_electron_affinity_eV": 6.02}, "fit": "2 cells of CaPdF₆(01-12) on 1 of ZrO₂(210), with [2-1-10] along [001], in 58.1 Å² and 176 atoms; the film is strained by +0.5% and +0.1% in the plane and +0.0% along its normal", "values": {"valence_offset_eV": -2.21, "conduction_offset_eV": -3.27, "work_of_separation_J_per_m2": 1.07, "shortest_distance_across_A": 2.13, "interface_dipole_eV": 0.68, "alignment": "staggered (type II), with the lower conduction edge in CaPdF₆ and the higher valence edge in ZrO₂"}, "standard_errors": {}, "definitions": {"valence_offset_eV": "The film's valence edge less the substrate's.", "conduction_offset_eV": "The film's conduction edge less the substrate's.", "work_of_separation_J_per_m2": "The energy to part the interface into two relaxed slabs, with the film still strained.", "shortest_distance_across_A": "The shortest distance between an atom of the substrate and one of the film.", "interface_dipole_eV": "How far joining raises the film's levels against the substrate's, from where a common vacuum level puts them."}, "search": ["the learned potential PET-MAD, with D3's dispersion, relaxed 32 placings, and has a work of separation of 1.24 J/m² for this one", "ZrO₂ ends, before relaxing and in one cell of its face, in ZrO, ZrO at 0.3 Å, O₃ at 0.7 Å, O₂ at 1.1 Å", "CaPdF₆ ends, before relaxing and in one cell of its face, in F, F₂ at 1.0 Å, CaPd at 1.7 Å, F₂ at 2.3 Å"], "other_endings": [], "bonding": "shortest distance across 2.13 Å (F–Zr, the film's atom first); contacts within 1.17 times their covalent radii and 0.7 Å of both atoms' shortest: F–Zr 5.2 per nm² at 2.13–2.41 Å, Ca–O 3.4 per nm² at 2.32–2.35 Å", "structure": {"cell_A": [[5.085, 0.0, 0.0], [0.0, 11.418, 0.0], [0.0, 0.0, 51.2]], "symbols": "O Zr Zr O O O O O O Zr Zr O O Zr Zr O O O O O O Zr Zr O O Zr Zr O O O O O O Zr Zr O O Zr Zr O O O O O O Zr Zr O O Zr Zr O O O O O O Zr Zr O O Zr Zr O O O O O O Zr Zr O O Zr Zr O O O O O O Zr Zr O O Zr Zr O O O O O O Zr Zr O F F F Ca Pd F F F F F F Ca Pd F F F F F F Ca Pd F F F F F F Ca Pd F F F F F F Ca Pd F F F F F F Ca Pd F F F F F F Ca Pd F F F F F F Ca Pd F F F F F F Ca Pd F F F F F F Ca Pd F F F", "substrate_atoms": 96, "positions_from_the_learned_potential_A": [[0.91, 6.38, 6.87], [2.08, 5.04, 7.68], [0.16, 10.7, 7.52], [1.18, 0.81, 6.85], [1.36, 9.08, 7.66], [3.96, 8.96, 7.83], [0.93, 3.41, 7.84], [3.45, 3.36, 7.93], [3.49, 0.03, 8.24], [2.28, 1.73, 8.28], [0.13, 7.46, 8.39], [3.49, 6.18, 8.58], [0.96, 10.99, 9.34], [2.65, 9.58, 9.26], [4.88, 3.67, 9.54], [0.99, 5.55, 9.39], [1.15, 2.08, 9.97], [3.71, 1.99, 10.19], [1.34, 8.08, 10.09], [3.89, 8.02, 10.29], [3.23, 4.45, 10.6], [2.62, 6.39, 10.63], [5.04, 0.49, 10.93], [3.32, 10.7, 10.9], [0.66, 3.89, 11.62], [2.47, 2.77, 11.7], [0.02, 8.29, 11.97], [0.74, 10.19, 11.97], [1.27, 6.56, 12.28], [3.81, 6.48, 12.44], [1.27, 1.2, 12.46], [3.81, 1.11, 12.62], [3.25, 8.91, 12.91], [2.55, 10.82, 12.93], [0.01, 4.96, 13.22], [3.25, 3.83, 13.24], [0.71, 8.34, 14.0], [2.55, 7.21, 14.02], [0.01, 1.35, 14.31], [0.71, 3.26, 14.33], [1.27, 11.06, 14.62], [3.81, 10.97, 14.78], [1.27, 5.69, 14.8], [3.81, 5.61, 14.96], [3.25, 1.98, 15.24], [2.55, 3.9, 15.27], [0.01, 9.46, 15.56], [3.25, 8.33, 15.57], [0.71, 1.41, 16.34], [2.55, 0.28, 16.36], [0.01, 5.84, 16.65], [0.71, 7.75, 16.67], [1.27, 4.13, 16.96], [3.81, 4.04, 17.12], [1.27, 10.18, 17.14], [3.81, 10.1, 17.3], [3.25, 6.47, 17.58], [2.55, 8.39, 17.61], [0.01, 2.53, 17.9], [3.25, 1.4, 17.91], [0.71, 5.9, 18.68], [2.55, 4.77, 18.7], [0.01, 10.33, 18.98], [0.71, 0.83, 19.01], [1.27, 8.62, 19.29], [3.81, 8.54, 19.46], [1.27, 3.26, 19.47], [3.82, 3.14, 19.67], [3.3, 10.97, 19.98], [2.56, 1.45, 19.99], [5.02, 6.97, 20.23], [3.21, 5.82, 20.27], [0.8, 10.46, 21.0], [2.51, 9.26, 21.05], [0.07, 3.36, 21.32], [0.69, 5.28, 21.29], [1.34, 1.74, 21.62], [3.87, 1.63, 21.86], [1.19, 7.74, 21.69], [3.7, 7.61, 21.92], [3.55, 4.16, 22.55], [2.34, 6.02, 22.39], [0.09, 0.1, 22.67], [3.56, 10.04, 22.71], [1.01, 3.62, 23.35], [2.7, 2.28, 23.54], [4.8, 8.06, 23.61], [1.04, 9.67, 23.61], [0.92, 6.44, 23.89], [3.49, 6.33, 24.08], [1.43, 0.78, 23.99], [3.88, 0.61, 24.28], [3.78, 8.88, 25.18], [2.63, 10.49, 24.62], [4.7, 4.76, 24.3], [3.59, 3.26, 25.09], [2.26, 8.74, 44.35], [4.95, 3.65, 43.33], [0.67, 6.72, 43.35], [3.99, 5.51, 42.59], [1.4, 8.39, 42.72], [2.11, 4.35, 42.08], [2.94, 7.43, 42.11], [0.55, 8.04, 41.0], [4.79, 5.21, 40.57], [2.37, 5.84, 39.57], [3.2, 3.23, 39.51], [1.36, 7.75, 38.9], [3.9, 4.9, 38.9], [4.6, 6.57, 38.28], [0.36, 3.97, 38.24], [3.04, 4.6, 37.21], [2.22, 7.45, 36.82], [4.9, 8.07, 35.79], [0.66, 5.47, 35.75], [3.9, 4.29, 35.14], [1.36, 7.14, 35.14], [2.06, 3.11, 34.52], [2.9, 6.22, 34.48], [0.5, 6.84, 33.45], [4.76, 3.99, 33.06], [2.36, 4.61, 32.03], [3.2, 7.72, 31.98], [1.35, 6.53, 31.47], [3.92, 3.68, 31.37], [4.63, 5.36, 30.78], [0.36, 8.44, 30.72], [3.12, 3.37, 29.64], [2.19, 6.4, 29.32], [4.77, 6.69, 28.32], [0.7, 4.13, 28.5], [3.86, 3.0, 27.53], [1.28, 5.8, 27.78], [1.83, 7.49, 27.0], [2.88, 4.98, 27.16], [0.31, 5.03, 26.26], [2.26, 3.03, 44.35], [4.95, 9.36, 43.33], [0.67, 1.02, 43.35], [3.99, 11.22, 42.59], [1.4, 2.69, 42.72], [2.11, 10.06, 42.08], [2.94, 1.72, 42.11], [0.55, 2.33, 41.0], [4.79, 10.92, 40.57], [2.37, 0.13, 39.57], [3.2, 8.94, 39.51], [1.36, 2.04, 38.9], [3.9, 10.61, 38.9], [4.6, 0.86, 38.28], [0.36, 9.68, 38.24], [3.04, 10.31, 37.21], [2.22, 1.74, 36.82], [4.9, 2.36, 35.79], [0.66, 11.18, 35.75], [3.9, 10.0, 35.14], [1.36, 1.44, 35.14], [2.06, 8.82, 34.52], [2.9, 0.51, 34.48], [0.5, 1.13, 33.45], [4.76, 9.7, 33.06], [2.36, 10.32, 32.03], [3.2, 2.01, 31.98], [1.36, 0.82, 31.45], [3.91, 9.39, 31.37], [4.62, 11.07, 30.76], [0.36, 2.72, 30.74], [3.1, 9.12, 29.63], [2.09, 0.71, 29.27], [4.79, 0.98, 28.08], [0.66, 9.85, 28.35], [3.87, 8.6, 27.59], [1.33, 0.08, 27.64], [1.98, 1.72, 26.86], [2.98, 10.66, 26.97], [0.75, 10.72, 25.98]], "relaxed_positions_A": [[0.91, 6.38, 6.87], [2.08, 5.04, 7.68], [0.16, 10.7, 7.52], [1.18, 0.81, 6.85], [1.36, 9.08, 7.66], [3.96, 8.96, 7.83], [0.93, 3.41, 7.84], [3.45, 3.36, 7.93], [3.49, 0.03, 8.24], [2.28, 1.73, 8.28], [0.13, 7.46, 8.39], [3.49, 6.18, 8.58], [0.96, 10.99, 9.34], [2.65, 9.58, 9.26], [4.88, 3.67, 9.54], [0.99, 5.55, 9.39], [1.15, 2.08, 9.97], [3.71, 1.99, 10.19], [1.34, 8.08, 10.09], [3.89, 8.02, 10.29], [3.23, 4.45, 10.6], [2.62, 6.39, 10.63], [5.04, 0.49, 10.93], [3.32, 10.7, 10.9], [0.66, 3.89, 11.62], [2.47, 2.77, 11.7], [0.02, 8.29, 11.97], [0.74, 10.19, 11.97], [1.27, 6.56, 12.28], [3.81, 6.48, 12.44], [1.27, 1.2, 12.46], [3.81, 1.11, 12.62], [3.25, 8.91, 12.91], [2.55, 10.82, 12.93], [0.01, 4.96, 13.22], [3.25, 3.83, 13.24], [0.71, 8.34, 14.0], [2.55, 7.21, 14.02], [0.01, 1.35, 14.31], [0.71, 3.26, 14.33], [1.27, 11.06, 14.62], [3.81, 10.97, 14.78], [1.27, 5.69, 14.8], [3.81, 5.61, 14.96], [3.25, 1.98, 15.24], [2.55, 3.9, 15.27], [0.01, 9.46, 15.56], [3.25, 8.33, 15.57], [0.71, 1.41, 16.34], [2.55, 0.28, 16.36], [0.01, 5.84, 16.65], [0.71, 7.75, 16.67], [1.27, 4.13, 16.96], [3.81, 4.04, 17.12], [1.27, 10.18, 17.14], [3.81, 10.1, 17.3], [3.25, 6.47, 17.58], [2.55, 8.39, 17.61], [0.01, 2.53, 17.9], [3.25, 1.4, 17.91], [0.71, 5.9, 18.68], [2.55, 4.77, 18.7], [0.01, 10.33, 18.98], [0.71, 0.83, 19.01], [1.27, 8.62, 19.29], [3.81, 8.54, 19.46], [1.27, 3.26, 19.47], [3.82, 3.15, 19.68], [3.3, 10.97, 20.0], [2.56, 1.44, 19.97], [5.02, 6.97, 20.21], [3.2, 5.82, 20.29], [0.79, 10.45, 21.02], [2.51, 9.25, 21.03], [0.08, 3.35, 21.31], [0.68, 5.28, 21.31], [1.35, 1.74, 21.63], [3.89, 1.63, 21.87], [1.18, 7.75, 21.7], [3.7, 7.63, 21.91], [3.56, 4.17, 22.55], [2.34, 6.04, 22.37], [0.08, 0.11, 22.67], [3.54, 10.05, 22.72], [1.02, 3.62, 23.35], [2.7, 2.29, 23.53], [4.8, 8.06, 23.59], [1.01, 9.68, 23.64], [0.91, 6.45, 23.9], [3.48, 6.34, 24.08], [1.44, 0.78, 24.0], [3.89, 0.62, 24.3], [3.78, 8.88, 25.19], [2.64, 10.5, 24.59], [4.7, 4.77, 24.26], [3.61, 3.26, 25.1], [2.25, 8.68, 44.32], [4.94, 3.59, 43.3], [0.66, 6.67, 43.32], [3.98, 5.46, 42.56], [1.39, 8.34, 42.69], [2.11, 4.29, 42.05], [2.93, 7.37, 42.08], [0.55, 7.98, 40.97], [4.78, 5.15, 40.54], [2.37, 5.78, 39.53], [3.19, 3.17, 39.48], [1.35, 7.7, 38.87], [3.9, 4.84, 38.87], [4.6, 6.52, 38.25], [0.35, 3.92, 38.21], [3.04, 4.54, 37.18], [2.21, 7.4, 36.79], [4.9, 8.02, 35.76], [0.65, 5.42, 35.71], [3.89, 4.23, 35.1], [1.35, 7.09, 35.1], [2.05, 3.05, 34.49], [2.89, 6.16, 34.45], [0.5, 6.79, 33.42], [4.75, 3.93, 33.03], [2.35, 4.55, 32.0], [3.19, 7.66, 31.95], [1.35, 6.48, 31.41], [3.9, 3.62, 31.34], [4.61, 5.3, 30.77], [0.36, 8.4, 30.72], [3.12, 3.32, 29.61], [2.18, 6.31, 29.32], [4.76, 6.69, 28.35], [0.64, 4.1, 28.48], [3.87, 2.95, 27.42], [1.25, 5.77, 27.78], [1.83, 7.45, 27.01], [2.82, 4.92, 27.14], [0.27, 5.08, 26.26], [2.25, 2.97, 44.32], [4.94, 9.3, 43.3], [0.66, 0.96, 43.32], [3.98, 11.17, 42.56], [1.39, 2.63, 42.69], [2.11, 10.0, 42.05], [2.93, 1.66, 42.08], [0.55, 2.28, 40.97], [4.78, 10.86, 40.54], [2.37, 0.07, 39.53], [3.19, 8.88, 39.48], [1.35, 1.99, 38.87], [3.9, 10.55, 38.87], [4.6, 0.81, 38.25], [0.35, 9.63, 38.21], [3.04, 10.25, 37.18], [2.21, 1.69, 36.79], [4.9, 2.31, 35.76], [0.65, 11.13, 35.71], [3.89, 9.94, 35.1], [1.35, 1.38, 35.1], [2.05, 8.76, 34.49], [2.89, 0.45, 34.45], [0.5, 1.08, 33.42], [4.75, 9.64, 33.03], [2.35, 10.26, 32.0], [3.19, 1.95, 31.95], [1.36, 0.77, 31.39], [3.9, 9.34, 31.34], [4.6, 11.01, 30.74], [0.36, 2.68, 30.73], [3.1, 9.06, 29.61], [2.09, 0.65, 29.28], [4.79, 0.96, 28.09], [0.64, 9.83, 28.33], [3.89, 8.57, 27.48], [1.32, 0.06, 27.63], [1.96, 1.71, 26.88], [2.94, 10.63, 26.97], [0.71, 10.74, 25.98]], "largest_force_eV_per_A": 0.051}, "run_times": ["structure search with the learned potential PET-MAD and D3 (176 atoms): 567 s on 16 vCPUs (AMD EPYC).", "r²SCAN+rVV10 potentials and edges of a bulk crystal in our DFT code, 2 runs (8 to 12 atoms): 8 to 11 s each on 16 vCPUs (Intel Xeon).", "HSE06 band edges of a bulk crystal in our DFT code, 2 runs (8 to 12 atoms): 8 to 24 s each on 16 vCPUs (AMD EPYC).", "r²SCAN+rVV10 relaxation of a slab in our DFT code, 3 runs (80 to 176 atoms): 52 to 820 s each on 16 vCPUs (AMD EPYC).", "r²SCAN+rVV10 single point of a slab in our DFT code, 3 runs (80 to 176 atoms): 26 to 164 s each on 16 vCPUs (AMD EPYC)."]}